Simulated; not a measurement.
{"formula": "RbRu2(P2O7)2", "space_group": "P-1", "property": "orbital make-up of the electronic states", "method": {"name": "r²SCAN, with Löwdin's projections of the states", "program": "our DFT code", "known_error": "In our tests on 61 crystals, our DFT code and VASP agreed within 0.05 eV on a centre and 1 point on a share nine times in ten, but another choice of orbitals often changes a share by 10 to 60% of itself, and typically moves a centre by 0.1 eV, or by 0.3 for an early metal's d and 0.7 for a metal's p."}, "notes": ["Our DFT code projects the states on free atoms' orbitals, made orthogonal by Löwdin's method, and our own script averages over energy, so counts and shares are approximate.", "A shell's centre is the mean energy of the middle 80% of its filled states, over all its element's atoms, and its marks are the means around their 10% and 90% points. Its count includes its share of the bonds, so a formally empty shell has one too.", "What a shell has below the lowest energy that is counted, as in the 2s bands of N, O and F, is left out, so its count can be short.", "Energies are from the valence-band top, and states are counted down to −12 eV, or −17 for Rb 4p. A shell may have gaps between its marks, so its centre is a mean and needn't be a level. Weight in a distant band can pull a mark far out, and the centre too.", "The shares of the highest filled and the lowest empty state are means over any states that are degenerate with them. Those within 0.3 eV can differ, since a flatter band nearby can outweigh that state.", "The rest of the states lies in shells that aren't named, such as most elements' outer s, or in no orbital, as between the atoms. Most metals' empty p shells aren't projected on, so their neighbours' counts and shares take in part of that weight.", "These states are calculated without spin–orbit coupling, which would split Rb 4p.", "The remaining notes are on the crystal's structure and ground state.", "r²SCAN can choose the wrong magnetic order, or give one to a crystal that really has none."], "caution": "The crystal's structure or ground state is in some doubt; see the notes after the results.", "structure": {"cell": {"a": 4.816, "b": 7.274, "c": 7.887, "alpha": 91.08, "beta": 92.51, "gamma": 105.62}, "sites": [["Rb", "1a", 0, 0, 0], ["Ru", "1b", 0, 0, 0.5], ["Ru", "1e", 0.5, 0.5, 0], ["P", "2i", 0.0281, 0.6189, 0.752], ["P", "2i", 0.3815, 0.7541, 0.311], ["O", "2i", 0.0965, 0.8047, 0.6633], ["O", "2i", 0.1198, 0.3668, 0.0817], ["O", "2i", 0.1879, 0.5471, 0.3618], ["O", "2i", 0.1958, 0.8939, 0.3145], ["O", "2i", 0.3057, 0.5599, 0.7899], ["O", "2i", 0.3665, 0.2035, 0.5607], ["O", "2i", 0.4655, 0.7386, 0.1253]], "relaxed_in": "r²SCAN", "starting_structure": "a guess, made by putting other elements into another crystal's structure, and relaxing or resizing it with learned potentials"}, "values": {"filled_shells": {"Rb 4p": {"electrons_per_atom": 6.0, "centre_eV": -9.87, "lower_mark_eV": -10.1, "upper_mark_eV": -8.5}, "Ru 4d": {"electrons_per_atom": 6.0, "centre_eV": -3.15, "lower_mark_eV": -8.1, "upper_mark_eV": -0.3}, "P 3p": {"electrons_per_atom": 1.0, "centre_eV": -7.23, "lower_mark_eV": -9.2, "upper_mark_eV": -3.9}, "O 2p": {"electrons_per_atom": 4.8, "centre_eV": -5.08, "lower_mark_eV": -8.5, "upper_mark_eV": -2.7}}, "shares_within_0.3_eV_of_the_valence_band_top_percent": {"Ru 4d": 77, "O 2p": 18, "P 3p": 2, "the rest": 3}, "shares_within_0.3_eV_of_the_conduction_band_bottom_percent": {"Ru 4d": 71, "O 2p": 25, "P 3p": 1, "the rest": 2}, "shares_of_the_highest_filled_state_percent": {"Ru 4d": 76, "O 2p": 21, "P 3p": 1, "the rest": 3}, "shares_of_the_lowest_empty_state_percent": {"Ru 4d": 70, "O 2p": 26, "P 3p": 1, "the rest": 2}}, "ground_state": {"method": "r²SCAN", "program": "our DFT code", "energy_above_hull_meV_per_atom": 0, "magnetic_order": "antiferromagnetic"}, "notes_on_the_results": {"notes": ["The highest energy at which Rb 4p holds most of the states is −9.72 eV, with no empty range between that and the next filled states.", "The remaining notes are on the crystal's structure and ground state.", "Without a U, the gap in r²SCAN of a compound with moments on an open d shell can be several times too narrow.", "The ground state leaves out spin–orbit coupling, which is strong on Ru, and can change or remove the moments, and with them the order and any gap."]}, "run_times": {"this_property": ["Our DFT code, r²SCAN single point with density of states (42 atoms, 4×4×4 k-mesh, 392-point k-mesh for the density of states, spin-polarised): 15 min on 16 vCPUs (Intel Xeon)."]}}